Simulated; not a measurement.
{"series": "Adsorption of compounds of C on Si(100)-(2×1), with one NH₂ and one H on each dimer, and every NH₂ on the same side of the row", "what_changes": "the ligands", "about": "These values are gathered from the members' own records, and the series may have further members that aren't given here. A pair of members is compared in the methods that have both. The methods disagree on it if two put it in opposite orders, each by more than any stated margin, and it's otherwise too close to tell if one is within that margin. Signs are counted likewise. A percentage is null where the mean size is within the margin. Agreement between methods doesn't show that they're right.", "quantities": [{"quantity": "adsorption energy, in eV", "methods_and_checks": ["Plane-wave PAW DFT, with one adsorbate in a periodic slab's cell. A learned potential proposed the poses, r²SCAN+rVV10 relaxed the best, and the other functionals took its lowest structure, which they relaxed again on metals and left as it was elsewhere, so another form may be lower in them. Each value is for the lowest structure found in which the adsorbate stays whole, counted from the clean slab and the free adsorbate, and is negative for binding. A member that reacted in every start, or in effect in its lowest structure, is missing. Reactions weren't searched for and no barrier was calculated, so a member with no remark on a lower product may be only metastable too. Members can also differ in their cell, as each one's coverage shows, and unlike surfaces in their slab's thickness and in how fully they're ended."], "members": [{"member": "CH4", "note": "0.8 per nm²; no bond to the surface; its class is unchecked against measurements", "r²SCAN+rVV10": -0.13, "rev-vdW-DF2": -0.12, "RPBE-D3": -0.15, "HSE06-D3": -0.15, "ωB97M-V": -0.14}, {"member": "CHF3", "note": "0.8 per nm²; no bond to the surface; its class is unchecked against measurements", "r²SCAN+rVV10": -0.28, "rev-vdW-DF2": -0.24, "RPBE-D3": -0.24, "HSE06-D3": -0.25, "ωB97M-V": -0.28}, {"member": "CF4", "note": "0.8 per nm²; no bond to the surface; its class is unchecked against measurements", "r²SCAN+rVV10": -0.18, "rev-vdW-DF2": -0.13, "RPBE-D3": -0.1, "HSE06-D3": -0.13, "ωB97M-V": -0.17}], "agreement": {"margin": 0.05, "all methods": {"on_each_member's_sign": {"agree": 3, "disagree": 0}, "on_each_pair's_order": {"agree": 2, "disagree": 0, "too_close_to_tell": 1}}, "rev-vdW-DF2 against r²SCAN+rVV10": {"on_each_member's_sign": {"agree": 3, "disagree": 0}, "on_each_pair's_order": {"agree": 2, "disagree": 0, "too_close_to_tell": 1}, "mean_difference": 0.0333, "mean_absolute_difference_as_percent_of_the_mean_size": 16.9, "mean_absolute_difference_in_changes_between_members_as_percent_of_their_mean_size": 26.7}, "RPBE-D3 against r²SCAN+rVV10": {"on_each_member's_sign": {"agree": 3, "disagree": 0}, "on_each_pair's_order": {"agree": 2, "disagree": 0, "too_close_to_tell": 1}, "mean_difference": 0.0333, "mean_absolute_difference_as_percent_of_the_mean_size": 23.7, "mean_absolute_difference_in_changes_between_members_as_percent_of_their_mean_size": 66.7}, "HSE06-D3 against r²SCAN+rVV10": {"on_each_member's_sign": {"agree": 3, "disagree": 0}, "on_each_pair's_order": {"agree": 2, "disagree": 0, "too_close_to_tell": 1}, "mean_difference": 0.02, "mean_absolute_difference_as_percent_of_the_mean_size": 16.9, "mean_absolute_difference_in_changes_between_members_as_percent_of_their_mean_size": 46.7}, "ωB97M-V against r²SCAN+rVV10": {"on_each_member's_sign": {"agree": 3, "disagree": 0}, "on_each_pair's_order": {"agree": 2, "disagree": 0, "too_close_to_tell": 1}, "mean_difference": 0.0, "mean_absolute_difference_as_percent_of_the_mean_size": 3.4, "mean_absolute_difference_in_changes_between_members_as_percent_of_their_mean_size": 13.3}}}]}